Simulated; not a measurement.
{"series": "Defects on a site of In in In0.5Ga0.5As ordered in (001) planes, at the charge +1", "what_changes": "the guest", "about": "These values are gathered from the members' own records, and the series may have further members that aren't given here. A pair of members is compared in the methods that have both. The methods disagree on it if two put it in opposite orders, each by more than any stated margin, and it's otherwise too close to tell if one is within that margin. Signs are counted likewise. A percentage is null where the mean size is within the margin. Agreement between methods doesn't show that they're right.", "quantities": [{"quantity": "the relaxation volume with the Fermi level tied to the conduction band's edge, in Å³", "methods_and_checks": ["Plane-wave PAW DFT, from supercells' stresses, with each method on its own lattice. Against measurements, and as a share of their mean size, HSE06 missed the volumes of 12 dopants in Si, Ge, GaAs and diamond by 20% on average, the pressure shifts of 16 levels in Si, Ge, GaAs and InP by 19%, and the traceless dipoles of 6 defects in Si and diamond by 26%, with every clear sign right. Most of those levels' shifts are largely the band's own. No other host was checked, and so no oxide or nitride."], "members": [{"member": "As on a site of In", "HSE06": 15.1, "DD-r²SCAN": 14.7, "r²SCAN": 14.4}, {"member": "Si on a site of In", "HSE06": 3.1, "DD-r²SCAN": 2.8, "r²SCAN": 2.4}, {"member": "Sn on a site of In", "HSE06": 19.1, "DD-r²SCAN": 18.6, "r²SCAN": 18.3}], "agreement": {"margin": 0.7, "all methods": {"on_each_member's_sign": {"agree": 3, "disagree": 0}, "on_each_pair's_order": {"agree": 3, "disagree": 0}}, "DD-r²SCAN against HSE06": {"on_each_member's_sign": {"agree": 3, "disagree": 0}, "on_each_pair's_order": {"agree": 3, "disagree": 0}, "mean_difference": -0.4, "mean_absolute_difference_as_percent_of_the_mean_size": 3.2, "mean_absolute_difference_in_changes_between_members_as_percent_of_their_mean_size": 1.2}, "r²SCAN against HSE06": {"on_each_member's_sign": {"agree": 3, "disagree": 0}, "on_each_pair's_order": {"agree": 3, "disagree": 0}, "mean_difference": -0.733, "mean_absolute_difference_as_percent_of_the_mean_size": 5.9, "mean_absolute_difference_in_changes_between_members_as_percent_of_their_mean_size": 0.6}}}]}